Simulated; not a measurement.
{"series": "Adsorption of the methylaluminium chlorides on W(110), with half a layer of O in threefold hollows (2×1)", "what_changes": "the number of Cl", "about": "These values are gathered from the members' own records, and the series may have further members that aren't given here. A pair of members is compared in the methods that have both. The methods disagree on it if two put it in opposite orders, each by more than any stated margin, and it's otherwise too close to tell if one is within that margin. Signs are counted likewise. A percentage is null where the mean size is within the margin. Agreement between methods doesn't show that they're right.", "quantities": [{"quantity": "adsorption energy, in eV", "methods_and_checks": ["Plane-wave PAW DFT, with one adsorbate in a periodic slab's cell. A learned potential proposed the poses, r²SCAN+rVV10 relaxed the best, and the other functionals took its lowest structure, which they relaxed again on metals and left as it was elsewhere, so another form may be lower in them. Each value is for the lowest structure found in which the adsorbate stays whole, counted from the clean slab and the free adsorbate, and is negative for binding. A member that reacted in every start, or in effect in its lowest structure, is missing. Reactions weren't searched for and no barrier was calculated, so a member with no remark on a lower product may be only metastable too. Members can also differ in their cell, as each one's coverage shows, and unlike surfaces in their slab's thickness and in how fully they're ended."], "members": [{"member": "AlMe3", "note": "0.9 per nm²; C bonded to the surface's W at 2.30 Å; counted from the monomer, though its vapour can be largely dimers; the search also met a lower product of a reaction, at -2.45 eV in r²SCAN+rVV10; its class is unchecked against measurements; its own record has a doubt", "r²SCAN+rVV10": -1.35}, {"member": "AlMe2Cl", "note": "0.9 per nm²; Al bonded to the surface's O at 1.84 Å; counted from the monomer, though its vapour can be largely dimers; the search also met a lower product of a reaction, at -2.40 eV in r²SCAN+rVV10; its class is unchecked against measurements", "r²SCAN+rVV10": -1.91, "rev-vdW-DF2": -1.66, "vdW-DF2": -1.31}, {"member": "AlCl3", "note": "0.9 per nm²; Al bonded to the surface's O at 1.80 Å; counted from the monomer, though its vapour can be largely dimers; the search also met a lower product of a reaction, at -2.56 eV in r²SCAN+rVV10; its class is unchecked against measurements", "r²SCAN+rVV10": -1.95, "rev-vdW-DF2": -1.67, "vdW-DF2": -1.42}], "agreement": {"margin": 0.05, "all methods": {"on_each_member's_sign": {"agree": 2, "disagree": 0}, "on_each_pair's_order": {"agree": 0, "disagree": 0, "too_close_to_tell": 1}}, "rev-vdW-DF2 against r²SCAN+rVV10": {"on_each_member's_sign": {"agree": 2, "disagree": 0}, "on_each_pair's_order": {"agree": 0, "disagree": 0, "too_close_to_tell": 1}, "mean_difference": 0.265, "mean_absolute_difference_as_percent_of_the_mean_size": 13.7, "mean_absolute_difference_in_changes_between_members_as_percent_of_their_mean_size": null}, "vdW-DF2 against r²SCAN+rVV10": {"on_each_member's_sign": {"agree": 2, "disagree": 0}, "on_each_pair's_order": {"agree": 0, "disagree": 0, "too_close_to_tell": 1}, "mean_difference": 0.565, "mean_absolute_difference_as_percent_of_the_mean_size": 29.3, "mean_absolute_difference_in_changes_between_members_as_percent_of_their_mean_size": null}}}]}